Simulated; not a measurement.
{"property": "segregation of a dopant, solute or vacancy to a planar fault", "host": "Ta", "host_structure": "bcc", "fault": "top of the slip by 1/2[1 -1 1] on (1 1 0)", "guest": "Re on a site of Ta", "series": ["Guests on sites of Ta at the top of the slip by 1/2[1 -1 1] on (1 1 0) in bcc Ta"], "definition": "A segregation energy is that of the cell with the guest at a site, less that with it at the reference, 10.6 Å from the fault's middle. A negative one means that the fault binds the guest. The crystal has slipped by 0.50 of the vector, where its energy is highest, so a negative one lowers the barrier to slip.", "method": "r²SCAN, with plane waves and PAW, in a fixed periodic cell of 108 sites, in which the faults lie 21 Å apart and the guest 9.3 Å from its images. The learned potential PET-MAD, which knows no charge, relaxed 15 starts, with the guest or its neighbours pushed off each site. r²SCAN relaxed every atom, from each ideal site, keeping each start's symmetry, with each atomic plane's centre held sideways. The plane waves faded out smoothly about a cutoff of 420 eV, with Gaussian smearing of 0.2 eV, and energies are taken to zero width. It was relaxed on 4×3×1 k-points, and its energy is on 7×6×2 (generalised). The DFT code's search for lower electronic states ran on each final structure, on the coarser mesh, and included magnetic ones. PBEsol and RPBE repeated the main sites as single points on r²SCAN's structures, at 330 and 330 eV. The structures were scaled by 0.993 for PBEsol and 1.010 for RPBE, which brings the pure host to that functional's own volume. There is no spin–orbit coupling, and no vibration or temperature. Neighbours are listed out to 3.49 Å, or to 1.22 times the nearest one's distance if that is more.", "known_errors": "These segregation energies haven't been checked against measurements. Wider or longer cells, or denser k-meshes, moved the energies of ten substitutional solutes in nonmagnetic elemental metals by 0.005 eV (5%) on average, and at most by 0.02. Larger cells weren't tried in compounds. A search with three times the starts and no symmetry changed one of 13 cases drawn at random, none of them an interstitial, by over 0.01 eV. That was Ni in TiN, by 0.06, which can leave its site in several directions. A metal's expansion is an estimate, corrected by the finer mesh's stress and a guessed stiffness, and can differ by 0.05 Å from its relaxed structure's.", "segregation_energy_on_the_site_nearest_the_fault's_middle_eV": {"r2SCAN": 0.349, "PBEsol": 0.339, "RPBE": 0.308}, "agreement": "The methods agree on the sign. They span 0.041, or 12% of their mean size.", "lowest_site_near_the_fault": {"height_ang": -5.91, "segregation_energy_eV": {"r2SCAN": 0.006, "PBEsol": 0.004, "RPBE": 0.005}}, "sites": [{"height_ang": -1.24, "segregation_energy_eV": {"r2SCAN": 0.349, "PBEsol": 0.339, "RPBE": 0.308}, "r2SCAN": {"without_the_guest": {"neighbours_ang": "6 Ta at 2.863, 2 Ta at 2.870, 2 Ta at 3.305, 2 Ta at 3.312", "bader_charge_e": -0.02}, "neighbours_ang": "1 Ta at 2.705, 1 Ta at 2.710, 2 Ta at 2.780, 2 Ta at 2.828, 1 Ta at 2.848, 1 Ta at 2.853, 2 Ta at 3.297, 1 Ta at 3.342, 1 Ta at 3.348", "move_off_the_site_ang": 0.07, "bader_charge_e": -1.54, "segregation_on_the_coarser_mesh_eV": 0.36}}, {"height_ang": -3.59, "segregation_energy_eV": {"r2SCAN": 0.126, "PBEsol": 0.118, "RPBE": 0.11}, "r2SCAN": {"without_the_guest": {"neighbours_ang": "2 Ta at 2.848, 4 Ta at 2.862, 2 Ta at 2.870, 2 Ta at 3.292, 2 Ta at 3.305, 2 Ta at 3.312", "bader_charge_e": 0.02}, "neighbours_ang": "2 Ta at 2.773, 2 Ta at 2.794, 2 Ta at 2.802, 2 Ta at 2.806, 2 Ta at 3.317, 2 Ta at 3.335, 2 Ta at 3.342", "move_off_the_site_ang": 0.01, "bader_charge_e": -1.53, "segregation_on_the_coarser_mesh_eV": 0.13}}, {"height_ang": -5.91, "segregation_energy_eV": {"r2SCAN": 0.006, "PBEsol": 0.004, "RPBE": 0.005}, "r2SCAN": {"without_the_guest": {"neighbours_ang": "2 Ta at 2.848, 4 Ta at 2.862, 2 Ta at 2.867, 2 Ta at 3.292, 4 Ta at 3.307", "bader_charge_e": 0.01}, "neighbours_ang": "2 Ta at 2.779, 3 Ta at 2.794, 3 Ta at 2.798, 2 Ta at 3.321, 4 Ta at 3.335", "move_off_the_site_ang": 0.0, "bader_charge_e": -1.56, "segregation_on_the_coarser_mesh_eV": 0.009}}, {"height_ang": -8.25, "segregation_energy_eV": {"r2SCAN": 0.004}, "r2SCAN": {"without_the_guest": {"neighbours_ang": "6 Ta at 2.862, 2 Ta at 2.867, 6 Ta at 3.306", "bader_charge_e": 0.0}, "neighbours_ang": "5 Ta at 2.791, 3 Ta at 2.794, 4 Ta at 3.335, 2 Ta at 3.340", "move_off_the_site_ang": 0.0, "bader_charge_e": -1.56, "segregation_on_the_coarser_mesh_eV": 0.012}}, {"height_ang": -10.59, "role": "the reference", "stands_at_eV": 0.0, "r2SCAN": {"without_the_guest": {"neighbours_ang": "8 Ta at 2.862, 6 Ta at 3.305", "bader_charge_e": 0.0}, "neighbours_ang": "8 Ta at 2.791, 4 Ta at 3.335, 2 Ta at 3.340", "move_off_the_site_ang": 0.0, "bader_charge_e": -1.56}}], "change_in_the_fault's_energy_for_each_percent_of_those_sites_mJ_per_m2": {"about": "It's an estimate for dilute guests spread at random, with no segregation. One part sums the energies on the 6 atomic planes of Ta nearest the fault, and is uncertain by about 0.6, from the reference alone. The other is from the fault's own stress, as each per cent changes the lattice by −0.077%, taken as alike along all axes.", "r2SCAN": 19.1, "its_parts": {"from_the_sites": 20.0, "from_the_lattice": -0.9}}, "relaxation_volume_at_the_reference_from_the_cell's_pressure_r2SCAN_ang3": -4.2, "clean_fault_r2SCAN": {"energy_mJ_per_m2": 765, "expansion_along_the_normal_ang": 0.14, "volume_for_each_site_ang3": 18.17}, "perfect_crystal_r2SCAN": {"space_group": "Im-3m (229)", "unstrained_cell_to_which_the_indices_refer": {"a_ang": 3.305, "b_ang": 3.305, "c_ang": 3.305, "alpha": 90.0, "beta": 90.0, "gamma": 90.0}, "bulk_modulus_at_fixed_shape_and_sites_GPa": 200}, "structures_r2SCAN": {"about": "The atoms are those nearest the guest, in Å from it, with z along the fault's normal.", "cell_ang": [[7.633, -5.397, 0.0], [1.908, 10.794, 0.0], [-1.431, 0.0, 21.175]], "at_a_height_of_-1.24_ang": ["Re 0.000 0.000 0.000", "Ta -0.927 2.540 0.068", "Ta 0.923 -2.548 0.069", "Ta 0.943 1.328 -2.251", "Ta -0.945 -1.336 -2.249", "Ta 2.827 0.022 0.036", "Ta -2.829 -0.030 0.034", "Ta -1.390 -0.011 2.485", "Ta 1.392 -0.001 2.490", "Ta -1.922 1.351 -2.311", "Ta 1.921 -1.359 -2.311", "Ta 1.927 2.729 0.080", "Ta -1.928 -2.736 0.082", "Ta 0.477 2.734 2.555", "Ta -0.480 -2.750 2.557", "Ta 2.378 -2.718 2.533", "Ta -2.382 2.716 2.533", "Ta 0.001 -0.004 -4.600", "Ta 0.003 4.032 -2.269", "Ta -0.004 -4.038 -2.268", "Ta 3.815 1.349 -2.271", "Ta -3.818 -1.357 -2.271", "Ta -3.818 2.693 0.065", "Ta -4.259 0.000 2.533", "Ta 3.337 2.684 2.555", "Ta -3.342 -2.690 2.554", "Ta -0.480 1.346 4.876", "Ta 0.480 -1.355 4.878"], "at_the_reference": ["Re 0.000 0.000 0.000", "Ta 2.790 -0.005 -0.001", "Ta -2.790 0.005 0.001", "Ta 0.932 1.318 2.276", "Ta 0.931 1.319 -2.277", "Ta -0.931 -1.319 2.277", "Ta -0.932 -1.318 -2.276", "Ta -0.934 2.632 0.000", "Ta 0.934 -2.632 0.000", "Ta -1.926 1.362 2.358", "Ta -1.926 1.362 -2.358", "Ta 1.926 -1.362 2.358", "Ta 1.926 -1.362 -2.358", "Ta 1.929 2.727 0.000", "Ta -1.929 -2.727 0.000", "Ta 3.809 1.346 2.325", "Ta -3.809 -1.346 -2.325", "Ta 0.000 0.000 -4.662", "Ta 0.000 0.000 4.662", "Ta -0.002 4.040 2.326", "Ta -0.002 4.040 -2.326", "Ta 3.810 1.346 -2.326", "Ta -3.810 -1.346 2.326", "Ta 0.002 -4.040 2.326", "Ta 0.002 -4.040 -2.326", "Ta 3.816 -2.699 0.000"]}, "run_times": ["r²SCAN relaxation of the perfect crystal, in the DFT code (1 atoms): 18 s on 8 vCPUs (AMD EPYC).", "r²SCAN single points of the perfect crystal, in the DFT code (9 atoms): 131 s on 8 vCPUs (AMD EPYC).", "r²SCAN relaxations and single points along a slip, in the DFT code (9 atoms): 742 s on 16 vCPUs (AMD EPYC).", "a search of a guest's sites and forms on the learned potential PET-MAD (108 atoms): 37 s on 16 vCPUs (AMD EPYC).", "r²SCAN runs of the wide cell without a guest, in the DFT code, 2 runs (108 atoms): 786 to 974 s each on 16 vCPUs (AMD EPYC, Intel Xeon).", "r²SCAN relaxation and single point of a guest at one site, in the DFT code, 5 runs (108 atoms): 3,548 to 10,792 s each on 16 vCPUs (AMD EPYC 9755, Intel Xeon 6975P-C, Intel Xeon Platinum 8259CL).", "PBEsol search for the perfect crystal's volume, in the DFT code (1 atoms): 7 s on 8 vCPUs (AMD EPYC).", "PBEsol single points on r²SCAN's structures, in the DFT code, 4 runs (108 atoms): 1,166 to 3,537 s each on 16 vCPUs (AMD EPYC, Intel Xeon 6975P-C, Intel Xeon Platinum 8259CL).", "RPBE search for the perfect crystal's volume, in the DFT code (1 atoms): 6 s on 8 vCPUs (AMD EPYC).", "RPBE single points on r²SCAN's structures, in the DFT code, 4 runs (108 atoms): 1,186 to 2,312 s each on 16 vCPUs (AMD EPYC, AMD EPYC 9755)."]}